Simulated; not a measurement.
{"material": "I4₁/amd SrCu₂O₂(100) on P4/ncc Sr₃SiO₅(110)", "family": "junctions of semiconductors and insulators", "design": {"substrate": "Sr3SiO5", "film": "SrCu2O2", "fit": 1}, "method": "One abrupt interface between two stoichiometric slabs in vacuum, at 0 K, with the film strained to the substrate. Indices are on the axes of each space group's standard setting. Each crystal was relaxed beforehand in r²SCAN+rVV10 in VASP. The learned potential PET-MAD ranked its faces and endings, and with D3 chose the arrangement, and but for magnetic metals and some other magnets set the film's thinning and inner displacements and each slab's far face, which DFT holds as they are. r²SCAN+rVV10 in our DFT code (PAW, 480 eV, dipole correction) relaxed up to 6 Å on each side of the interface, and the same atoms of each slab alone, for up to three pairs of endings. The values are those of the pair with the highest work of separation less the cost of its two cuts, which is the potential's less what the bare slabs gain in DFT. Band edges are those of the unstrained bulk crystals in HSE06, plus any spin–orbit shift from r²SCAN in VASP, lined up by the atoms' potentials in each slab's middle, and followed to the interface along any field there.", "check_against_measurements": {"summary": "The valence offsets were compared with published measurements on 103 pairs, whatever face was measured, and the conduction offsets on 40, many of them derived from measured gaps. They were 0.91 and 0.93 eV off (root mean square). Half of the valence offsets were within 0.38 eV, but 19 missed by over 1 eV, and the worst by 3.9 eV. Sorted afterwards, those with a face that is said to be made neutral by a partly filled plane, or with a warning of a field, did no better than predicting no change, and those with a gap of over 6 eV were about 1.2 eV off. The work and the dipole are unchecked. About a fifth of the library was added after this comparison: most of its magnets, ordered alloys and semimetals, every crystal of over 24 atoms, and those with Pr, Nd or a noble gas.", "properties": {"valence offset": {"bar": "missed, with a mean error in a change of 0.92 eV, against a bar of 0.35 and 1.76 for predicting no change", "least_change_taken_as_resolved": "0.95 eV"}, "conduction offset": {"bar": "missed, with a mean error in a change of 0.70 eV, against a bar of 0.35 and 1.42 for predicting no change", "least_change_taken_as_resolved": "0.95 eV"}}}, "known_limit": "Our DFT code often warns that a k-mesh, which is shifted off Γ, lacks the crystal's symmetry. For 107 bulk crystals with that warning, the HSE06 gaps were within 0.1 eV of VASP's. Its effect on the slabs is untested.", "warnings": ["Only those faces of Sr₃SiO₅ that have small cells were tried, so it may have one of lower energy.", "Nothing tests how far the two crystals would react in time, or whether this interface could be grown. Other faces, endings or oxygen contents can give very different values."], "caution": "Some of these results are doubtful; see the notes after them.", "substrate": {"formula": "Sr3SiO5", "space_group": "P4/ncc", "lattice_lengths_A": [6.902, 6.902, 10.787], "face": "(110)", "cells_in_the_ending": 1, "outer_planes_before_relaxing": "Sr₂O₂, Sr₂ at 0.6 Å, O₄ at 1.2 Å, Sr₄Si₄O₄ at 2.4 Å (the cut goes through a plane of Sr₄O₄, and leaves it partly filled, with Sr₂O₂)", "on_the_relaxed_bare_face": "each element's outermost atom lies at a depth of 0.0 Å for O, 0.2 Å for Sr and 2.3 Å for Si", "hse06_gap_eV": 5.61, "r2scan_rvv10_gap_without_spin_orbit_coupling_eV": 4.64, "spin_orbit_coupling_included": true, "bare_ionisation_energy_eV": 4.77, "bare_electron_affinity_eV": -0.85}, "film": {"formula": "SrCu2O2", "space_group": "I4_1/amd", "lattice_lengths_A": [5.418, 5.418, 9.833], "face": "(100)", "cells_in_the_ending": 1, "outer_planes_before_relaxing": "Cu, Sr₂Cu₂O₄ at 1.4 Å, Cu₂ at 2.7 Å (the cut goes through a plane of Cu₂, and leaves it partly filled, with Cu)", "on_the_relaxed_bare_face": "each element's outermost atom lies at a depth of 0.0 Å for Cu, 0.4 Å for O and 0.5 Å for Sr", "note": "The lattice lengths are the unstrained crystal's, and the bare levels the strained film's.", "hse06_gap_eV": 3.09, "r2scan_rvv10_gap_without_spin_orbit_coupling_eV": 2.03, "spin_orbit_coupling_included": true, "bare_ionisation_energy_eV": 4.74, "bare_electron_affinity_eV": 1.65}, "fit": "2 cells of SrCu₂O₂(100) on 1 of Sr₃SiO₅(110), with [001] along [1-10], in 105.3 Å² and 284 atoms; the film is strained by −0.4% and −0.7% in the plane and +0.9% along its normal", "values": {"valence_offset_eV": 0.7, "conduction_offset_eV": -1.82, "work_of_separation_J_per_m2": 1.15, "shortest_distance_across_A": 2.32, "interface_dipole_eV": 0.68, "alignment": "straddling (type I), with the lower conduction edge in SrCu₂O₂ and the higher valence edge in SrCu₂O₂"}, "standard_errors": {"work_of_separation_J_per_m2": 0.01, "valence_offset_eV": 0.16, "conduction_offset_eV": 0.16, "interface_dipole_eV": 0.57, "shortest_distance_across_A": 0.25}, "definitions": {"valence_offset_eV": "The film's valence edge less the substrate's.", "conduction_offset_eV": "The film's conduction edge less the substrate's.", "work_of_separation_J_per_m2": "The energy to part the interface into two relaxed slabs, with the film still strained.", "shortest_distance_across_A": "The shortest distance between an atom of the substrate and one of the film.", "interface_dipole_eV": "How far joining raises the film's levels against the substrate's, from where a common vacuum level puts them.", "standard_errors": "Rough allowances for tied endings, a field in a slab, charge in r²SCAN's bands or a semimetal's gap on the k-mesh. They aren't statistical, and leave out the method's own error."}, "search": ["the learned potential PET-MAD, with D3's dispersion, relaxed 48 placings of 2 pairs of endings, and has a work of separation of 1.21 J/m² for this one", "Sr₃SiO₅ ends, before relaxing and in one cell of its face, in Sr₂O₂, Sr₂ at 0.6 Å, O₄ at 1.2 Å, Sr₄Si₄O₄ at 2.4 Å (the cut goes through a plane of Sr₄O₄, and leaves it partly filled, with Sr₂O₂)", "SrCu₂O₂ ends, before relaxing and in one cell of its face, in Cu, Sr₂Cu₂O₄ at 1.4 Å, Cu₂ at 2.7 Å (the cut goes through a plane of Cu₂, and leaves it partly filled, with Cu)"], "other_endings": ["in the same DFT with Sr₃SiO₅ ending in Sr, Sr₂O₂ at 0.6 Å, Sr at 1.3 Å, O₄ at 1.8 Å (the cut goes through a plane of Sr₂, and leaves it partly filled, with Sr), which ranks 0.04 J/m² behind: valence offset +1.02 eV, conduction offset −1.50 eV, dipole +1.82 eV and work of separation 1.14 J/m², with a bare ionisation energy of 3.95 eV for Sr₃SiO₅ and Cu–O nearest across (its joined cell's furthest atom, of O, moved 0.89 Å; less sure, for states deep in a bare slab's gap)", "another pair of endings ties with the first, in this ranking or in the potential's alone, so its values could have come first"], "bonding": "shortest distance across 2.32 Å (Sr–O, the film's atom first); contacts within 1.17 times their covalent radii and 0.7 Å of both atoms' shortest: Sr–O 3.8 per nm² at 2.32–2.50 Å, O–Sr 3.8 per nm² at 2.42–2.75 Å, Cu–Sr 3.8 per nm² at 3.13–3.44 Å", "structure": {"cell_A": [[9.762, 0.0, 0.0], [0.0, 10.787, 0.0], [0.0, 0.0, 51.84]], "symbols": "Sr Sr O O Sr Sr O O O O O O O O Sr Sr Sr Sr Si Si Si Si O O O O O O O O Sr Sr Sr Sr Sr Sr O O O O Sr Sr O O O O O O O O Sr Sr Sr Sr Si Si Si Si O O O O O O O O Sr Sr Sr Sr Sr Sr O O O O Sr Sr O O O O O O O O Sr Sr Sr Sr Si Si Si Si O O O O O O O O Sr Sr Sr Sr Sr Sr O O O O Sr Sr O O O O O O O O Sr Sr Sr Sr Si Si Si Si O O O O O O O O Sr Sr Sr Sr O O Cu Sr Sr Cu Cu O O O O Cu Cu Sr Sr Cu Cu O O O O Cu Cu Sr Sr Cu Cu O O O O Cu Cu Sr Sr Cu Cu O O O O Cu Cu Sr Sr Cu Cu O O O O Cu Cu Sr Sr Cu Cu O O O O Cu Cu Sr Sr Cu Cu O O O O Cu Cu Sr Sr Cu Cu O O O O Cu Cu Sr Sr Cu Cu O O O O Cu Cu Sr Sr Cu Cu O O O O Cu Cu Sr Sr Cu Cu O O O O Cu Cu Sr Sr Cu Cu O O O O Cu Cu Sr Sr Cu Cu O O O O Cu Cu Sr Sr Cu Cu O O O O Cu", "substrate_atoms": 144, "positions_from_the_learned_potential_A": [[7.37, 10.73, 6.95], [7.28, 5.26, 6.96], [6.82, 2.92, 6.79], [7.82, 8.4, 6.78], [4.75, 2.41, 7.29], [0.11, 7.84, 7.28], [9.66, 4.8, 7.61], [5.17, 6.29, 7.79], [4.97, 10.26, 7.59], [9.49, 0.91, 7.8], [3.81, 4.11, 8.82], [8.55, 6.54, 9.17], [6.09, 1.14, 9.22], [1.08, 9.51, 8.83], [1.77, 2.73, 9.16], [3.11, 8.11, 9.16], [7.97, 2.67, 9.03], [6.67, 8.08, 8.99], [4.85, 0.07, 9.08], [9.75, 10.72, 9.07], [0.02, 5.46, 9.08], [4.9, 5.32, 9.05], [1.35, 6.38, 9.3], [6.3, 4.52, 9.41], [8.35, 9.92, 9.41], [3.52, 1.0, 9.32], [4.49, 6.31, 10.3], [9.68, 4.29, 10.21], [0.39, 0.93, 10.31], [4.95, 9.66, 10.19], [9.72, 8.13, 10.88], [4.92, 2.74, 10.88], [2.45, 0.07, 11.53], [7.27, 10.76, 11.51], [7.37, 5.36, 11.51], [2.43, 5.47, 11.53], [2.43, 2.98, 11.5], [7.24, 7.84, 11.54], [7.4, 2.45, 11.55], [2.45, 8.37, 11.5], [0.0, 2.7, 12.14], [4.88, 8.09, 12.14], [5.13, 4.4, 12.68], [0.25, 6.39, 12.68], [9.51, 9.79, 12.68], [4.63, 0.99, 12.68], [8.49, 4.4, 13.7], [3.61, 6.39, 13.7], [1.27, 0.99, 13.7], [6.15, 9.79, 13.7], [6.69, 2.7, 13.95], [7.95, 8.09, 13.95], [3.07, 2.7, 13.95], [1.81, 8.09, 13.95], [0.0, 0.0, 13.95], [4.88, 0.0, 13.95], [4.88, 5.39, 13.95], [0.0, 5.39, 13.95], [6.15, 6.39, 14.2], [1.27, 4.4, 14.2], [3.61, 9.79, 14.2], [8.49, 0.99, 14.2], [9.51, 6.39, 15.22], [4.63, 4.4, 15.22], [5.13, 0.99, 15.22], [0.25, 9.79, 15.22], [4.88, 8.09, 15.76], [0.0, 2.7, 15.76], [7.32, 0.08, 16.39], [2.44, 10.71, 16.39], [2.44, 5.32, 16.39], [7.32, 5.47, 16.39], [7.32, 2.98, 16.39], [2.44, 7.81, 16.39], [2.44, 2.42, 16.39], [7.32, 8.37, 16.39], [4.88, 2.7, 17.02], [0.0, 8.09, 17.02], [0.25, 4.4, 17.56], [5.13, 6.39, 17.56], [4.63, 9.79, 17.56], [9.51, 0.99, 17.56], [3.61, 4.4, 18.58], [8.49, 6.39, 18.58], [6.15, 0.99, 18.58], [1.27, 9.79, 18.58], [1.81, 2.7, 18.83], [3.07, 8.09, 18.83], [7.95, 2.7, 18.83], [6.69, 8.09, 18.83], [4.88, 0.0, 18.83], [0.0, 0.0, 18.83], [0.0, 5.39, 18.83], [4.88, 5.39, 18.83], [1.27, 6.39, 19.08], [6.15, 4.4, 19.08], [8.49, 9.79, 19.08], [3.61, 0.99, 19.08], [4.63, 6.39, 20.1], [9.51, 4.4, 20.1], [0.25, 0.99, 20.1], [5.13, 9.79, 20.1], [9.75, 8.11, 20.7], [4.9, 2.69, 20.58], [2.5, 0.09, 21.26], [7.31, 10.76, 21.33], [7.29, 5.31, 21.28], [2.42, 5.39, 21.28], [2.51, 2.92, 21.2], [7.36, 7.84, 21.29], [7.28, 2.44, 21.22], [2.38, 8.37, 21.25], [9.76, 2.68, 21.88], [4.86, 8.09, 21.89], [5.15, 4.41, 22.37], [9.75, 6.58, 22.89], [9.54, 9.67, 22.78], [4.79, 0.97, 22.37], [8.4, 4.31, 23.4], [3.52, 6.32, 23.37], [1.37, 0.95, 23.39], [6.21, 9.78, 23.5], [6.57, 2.68, 23.68], [7.89, 8.05, 23.71], [3.14, 2.72, 23.64], [1.78, 8.17, 23.68], [0.0, 0.14, 23.8], [4.93, 10.77, 23.66], [4.88, 5.43, 23.63], [9.68, 5.24, 23.8], [6.03, 6.57, 23.78], [1.24, 4.31, 23.5], [3.68, 9.71, 23.78], [8.55, 1.22, 23.67], [9.68, 5.47, 25.42], [4.7, 4.45, 24.9], [4.91, 0.98, 24.93], [0.19, 10.45, 25.36], [4.78, 8.07, 25.44], [9.66, 2.76, 25.35], [2.67, 0.27, 25.84], [2.52, 5.23, 25.8], [2.57, 7.73, 25.88], [2.09, 2.63, 25.92], [7.49, 8.06, 45.06], [9.27, 10.76, 44.49], [2.04, 8.07, 44.52], [5.59, 9.43, 44.52], [5.59, 1.31, 44.52], [9.32, 8.06, 44.61], [1.86, 10.76, 44.48], [6.82, 10.76, 44.35], [4.41, 2.67, 44.34], [3.12, 10.76, 43.19], [8.49, 2.67, 42.89], [4.48, 8.06, 41.8], [6.87, 10.76, 41.77], [0.8, 1.32, 41.8], [0.8, 9.42, 41.8], [4.41, 10.77, 41.86], [6.98, 2.67, 41.76], [2.05, 8.06, 41.75], [9.31, 10.76, 41.8], [8.12, 2.69, 40.36], [3.25, 10.76, 40.45], [9.39, 10.77, 39.04], [2.07, 2.67, 39.04], [5.72, 9.42, 39.04], [5.73, 1.33, 39.04], [9.39, 8.12, 39.04], [2.06, 10.72, 39.05], [6.96, 10.77, 39.04], [4.49, 2.67, 39.05], [3.28, 10.77, 37.68], [8.17, 8.07, 37.68], [4.51, 8.08, 36.31], [6.95, 10.77, 36.31], [0.84, 1.33, 36.31], [0.85, 9.42, 36.31], [4.5, 0.03, 36.31], [6.94, 2.63, 36.31], [2.08, 8.07, 36.31], [9.37, 10.76, 36.31], [8.17, 8.07, 34.95], [3.29, 10.77, 34.94], [9.39, 10.77, 33.58], [2.07, 8.07, 33.58], [5.72, 9.42, 33.58], [5.73, 1.33, 33.58], [9.39, 8.12, 33.58], [2.06, 10.72, 33.58], [6.96, 10.77, 33.58], [4.49, 2.67, 33.58], [3.25, 10.75, 32.18], [8.12, 8.09, 32.26], [4.49, 8.07, 30.82], [6.93, 0.01, 30.81], [0.77, 1.33, 30.86], [0.81, 9.4, 30.84], [4.43, 10.76, 30.78], [7.03, 2.67, 30.8], [2.06, 8.06, 30.93], [9.33, 10.74, 30.92], [8.44, 8.08, 29.69], [3.15, 10.75, 29.44], [9.26, 10.63, 27.74], [2.03, 8.04, 28.11], [5.7, 9.48, 28.08], [5.52, 1.31, 28.1], [9.29, 8.07, 28.01], [1.91, 10.73, 28.12], [6.86, 0.07, 28.25], [4.34, 2.65, 28.39], [7.5, 8.07, 27.45], [7.49, 2.67, 45.06], [9.27, 5.37, 44.49], [2.04, 2.67, 44.52], [5.59, 4.03, 44.52], [5.59, 6.7, 44.52], [9.32, 2.67, 44.61], [1.86, 5.36, 44.48], [6.82, 5.37, 44.35], [4.41, 8.06, 44.34], [3.12, 5.37, 43.19], [8.49, 8.07, 42.89], [4.48, 2.67, 41.8], [6.87, 5.37, 41.77], [0.8, 6.72, 41.8], [0.8, 4.02, 41.8], [4.41, 5.37, 41.86], [6.98, 8.06, 41.76], [2.05, 2.67, 41.75], [9.31, 5.37, 41.8], [8.12, 8.08, 40.36], [3.25, 5.36, 40.45], [9.39, 5.38, 39.04], [2.07, 8.07, 39.04], [5.72, 4.03, 39.04], [5.73, 6.72, 39.04], [9.39, 2.72, 39.04], [2.06, 5.32, 39.05], [6.96, 5.37, 39.04], [4.49, 8.06, 39.05], [3.28, 5.38, 37.68], [8.17, 2.68, 37.68], [4.51, 2.68, 36.31], [6.95, 5.37, 36.31], [0.84, 6.72, 36.31], [0.85, 4.03, 36.31], [4.5, 5.42, 36.31], [6.94, 8.02, 36.31], [2.08, 2.68, 36.31], [9.37, 5.37, 36.31], [8.17, 2.68, 34.95], [3.29, 5.38, 34.94], [9.39, 5.38, 33.58], [2.07, 2.67, 33.58], [5.72, 4.03, 33.58], [5.73, 6.72, 33.58], [9.39, 2.72, 33.58], [2.06, 5.32, 33.58], [6.96, 5.37, 33.58], [4.49, 8.06, 33.58], [3.26, 5.37, 32.18], [8.18, 2.69, 32.2], [4.49, 2.66, 30.87], [6.91, 5.34, 30.83], [0.8, 6.72, 30.84], [0.76, 4.01, 30.86], [4.43, 5.4, 30.77], [6.97, 8.07, 30.85], [2.02, 2.67, 30.99], [9.32, 5.39, 30.89], [8.51, 2.66, 29.61], [3.14, 5.37, 29.45], [9.21, 5.49, 27.83], [1.96, 2.69, 28.29], [5.48, 4.03, 28.11], [5.67, 6.69, 28.09], [9.19, 2.66, 27.8], [1.87, 5.32, 28.16], [6.8, 5.3, 28.28], [4.51, 8.1, 28.19], [7.34, 2.7, 27.52]], "relaxed_positions_A": [[7.37, 10.73, 6.95], [7.28, 5.26, 6.96], [6.82, 2.92, 6.79], [7.82, 8.4, 6.78], [4.75, 2.41, 7.29], [0.11, 7.84, 7.28], [9.66, 4.8, 7.61], [5.17, 6.29, 7.79], [4.97, 10.26, 7.59], [9.49, 0.91, 7.8], [3.81, 4.11, 8.82], [8.55, 6.54, 9.17], [6.09, 1.14, 9.22], [1.08, 9.51, 8.83], [1.77, 2.73, 9.16], [3.11, 8.11, 9.16], [7.97, 2.67, 9.03], [6.67, 8.08, 8.99], [4.85, 0.07, 9.08], [9.75, 10.72, 9.07], [0.02, 5.46, 9.08], [4.9, 5.32, 9.05], [1.35, 6.38, 9.3], [6.3, 4.52, 9.41], [8.35, 9.92, 9.41], [3.52, 1.0, 9.32], [4.49, 6.31, 10.3], [9.68, 4.29, 10.21], [0.39, 0.93, 10.31], [4.95, 9.66, 10.19], [9.72, 8.13, 10.88], [4.92, 2.74, 10.88], [2.45, 0.07, 11.53], [7.27, 10.76, 11.51], [7.37, 5.36, 11.51], [2.43, 5.47, 11.53], [2.43, 2.98, 11.5], [7.24, 7.84, 11.54], [7.4, 2.45, 11.55], [2.45, 8.37, 11.5], [0.0, 2.7, 12.14], [4.88, 8.09, 12.14], [5.13, 4.4, 12.68], [0.25, 6.39, 12.68], [9.51, 9.79, 12.68], [4.63, 0.99, 12.68], [8.49, 4.4, 13.7], [3.61, 6.39, 13.7], [1.27, 0.99, 13.7], [6.15, 9.79, 13.7], [6.69, 2.7, 13.95], [7.95, 8.09, 13.95], [3.07, 2.7, 13.95], [1.81, 8.09, 13.95], [0.0, 0.0, 13.95], [4.88, 0.0, 13.95], [4.88, 5.39, 13.95], [0.0, 5.39, 13.95], [6.15, 6.39, 14.2], [1.27, 4.4, 14.2], [3.61, 9.79, 14.2], [8.49, 0.99, 14.2], [9.51, 6.39, 15.22], [4.63, 4.4, 15.22], [5.13, 0.99, 15.22], [0.25, 9.79, 15.22], [4.88, 8.09, 15.76], [0.0, 2.7, 15.76], [7.32, 0.08, 16.39], [2.44, 10.71, 16.39], [2.44, 5.32, 16.39], [7.32, 5.47, 16.39], [7.32, 2.98, 16.39], [2.44, 7.81, 16.39], [2.44, 2.42, 16.39], [7.32, 8.37, 16.39], [4.88, 2.7, 17.02], [0.0, 8.09, 17.02], [0.25, 4.4, 17.56], [5.13, 6.39, 17.56], [4.63, 9.79, 17.56], [9.51, 0.99, 17.56], [3.61, 4.4, 18.58], [8.49, 6.39, 18.58], [6.15, 0.99, 18.58], [1.27, 9.79, 18.58], [1.81, 2.7, 18.83], [3.07, 8.09, 18.83], [7.95, 2.7, 18.83], [6.69, 8.09, 18.83], [4.88, 0.0, 18.83], [0.0, 0.0, 18.83], [0.0, 5.39, 18.83], [4.88, 5.39, 18.83], [1.27, 6.39, 19.08], [6.15, 4.4, 19.08], [8.49, 9.79, 19.08], [3.61, 0.99, 19.08], [4.63, 6.39, 20.1], [9.51, 4.4, 20.1], [0.25, 0.99, 20.1], [5.13, 9.79, 20.1], [9.75, 8.1, 20.69], [4.9, 2.69, 20.57], [2.51, 0.1, 21.25], [7.31, 10.77, 21.33], [7.29, 5.3, 21.28], [2.42, 5.39, 21.28], [2.51, 2.91, 21.2], [7.36, 7.85, 21.29], [7.28, 2.46, 21.23], [2.38, 8.36, 21.25], [9.76, 2.68, 21.88], [4.86, 8.09, 21.89], [5.13, 4.41, 22.38], [9.75, 6.57, 22.87], [9.54, 9.67, 22.78], [4.79, 0.97, 22.37], [8.4, 4.31, 23.41], [3.51, 6.33, 23.38], [1.37, 0.95, 23.4], [6.22, 9.78, 23.5], [6.56, 2.67, 23.67], [7.9, 8.04, 23.68], [3.14, 2.72, 23.64], [1.77, 8.17, 23.66], [-0.01, 0.14, 23.8], [4.93, 10.76, 23.67], [4.87, 5.43, 23.64], [9.68, 5.23, 23.8], [6.03, 6.57, 23.78], [1.24, 4.31, 23.5], [3.68, 9.71, 23.78], [8.54, 1.22, 23.64], [9.69, 5.47, 25.42], [4.68, 4.47, 24.92], [4.89, 0.97, 24.94], [0.16, 10.49, 25.37], [4.78, 8.06, 25.44], [9.64, 2.75, 25.36], [2.63, 0.26, 25.82], [2.5, 5.24, 25.78], [2.58, 7.76, 25.87], [2.08, 2.64, 25.92], [7.5, 8.06, 45.06], [9.28, 10.76, 44.48], [2.05, 8.07, 44.51], [5.6, 9.43, 44.52], [5.6, 1.31, 44.52], [9.33, 8.06, 44.6], [1.87, 10.76, 44.48], [6.83, 10.76, 44.34], [4.42, 2.67, 44.33], [3.13, 10.76, 43.19], [8.5, 2.67, 42.89], [4.49, 8.06, 41.79], [6.88, 10.76, 41.77], [0.82, 1.32, 41.79], [0.81, 9.42, 41.79], [4.42, 10.77, 41.85], [6.99, 2.67, 41.75], [2.06, 8.06, 41.74], [9.32, 10.76, 41.79], [8.13, 2.69, 40.35], [3.26, 10.76, 40.44], [9.4, 10.77, 39.04], [2.08, 2.67, 39.04], [5.73, 9.42, 39.04], [5.74, 1.33, 39.04], [9.4, 8.12, 39.04], [2.07, 10.72, 39.04], [6.97, 10.77, 39.04], [4.5, 2.67, 39.04], [3.3, 10.77, 37.67], [8.18, 8.07, 37.67], [4.52, 8.08, 36.3], [6.96, 10.76, 36.3], [0.85, 1.33, 36.3], [0.86, 9.42, 36.3], [4.52, 0.03, 36.3], [6.96, 2.63, 36.3], [2.09, 8.07, 36.3], [9.38, 10.76, 36.3], [8.18, 8.07, 34.94], [3.3, 10.77, 34.93], [9.4, 10.77, 33.57], [2.08, 8.07, 33.57], [5.73, 9.42, 33.57], [5.74, 1.33, 33.57], [9.4, 8.12, 33.57], [2.07, 10.72, 33.57], [6.97, 10.77, 33.57], [4.5, 2.67, 33.57], [3.25, 10.75, 32.16], [8.11, 8.08, 32.27], [4.49, 8.07, 30.86], [6.94, 0.01, 30.82], [0.79, 1.33, 30.84], [0.82, 9.41, 30.82], [4.44, 10.75, 30.76], [7.03, 2.67, 30.8], [2.06, 8.06, 30.93], [9.34, 10.75, 30.83], [8.5, 8.07, 29.74], [3.17, 10.74, 29.42], [9.26, 10.64, 27.77], [2.01, 8.04, 28.1], [5.66, 9.48, 28.11], [5.53, 1.32, 28.08], [9.27, 8.07, 28.0], [1.91, 10.73, 28.11], [6.83, 0.05, 28.24], [4.36, 2.66, 28.37], [7.47, 8.06, 27.59], [7.5, 2.67, 45.06], [9.28, 5.37, 44.48], [2.05, 2.67, 44.51], [5.6, 4.03, 44.52], [5.6, 6.7, 44.52], [9.33, 2.67, 44.6], [1.87, 5.36, 44.48], [6.83, 5.37, 44.34], [4.42, 8.06, 44.33], [3.13, 5.37, 43.19], [8.5, 8.07, 42.89], [4.49, 2.67, 41.79], [6.88, 5.37, 41.77], [0.82, 6.72, 41.79], [0.81, 4.02, 41.79], [4.42, 5.37, 41.85], [6.99, 8.06, 41.75], [2.06, 2.67, 41.74], [9.32, 5.37, 41.79], [8.13, 8.08, 40.35], [3.26, 5.36, 40.44], [9.4, 5.38, 39.04], [2.08, 8.07, 39.04], [5.73, 4.03, 39.04], [5.74, 6.72, 39.04], [9.4, 2.72, 39.04], [2.07, 5.32, 39.04], [6.97, 5.37, 39.04], [4.5, 8.06, 39.04], [3.3, 5.38, 37.67], [8.18, 2.68, 37.67], [4.52, 2.68, 36.3], [6.96, 5.37, 36.3], [0.85, 6.72, 36.3], [0.86, 4.03, 36.3], [4.52, 5.42, 36.3], [6.96, 8.02, 36.3], [2.09, 2.68, 36.3], [9.38, 5.37, 36.3], [8.18, 2.68, 34.94], [3.3, 5.38, 34.93], [9.4, 5.38, 33.57], [2.08, 2.67, 33.57], [5.73, 4.03, 33.57], [5.74, 6.72, 33.57], [9.4, 2.72, 33.57], [2.07, 5.32, 33.57], [6.97, 5.37, 33.57], [4.5, 8.06, 33.57], [3.25, 5.37, 32.16], [8.17, 2.69, 32.21], [4.51, 2.66, 30.88], [6.92, 5.35, 30.84], [0.81, 6.72, 30.82], [0.78, 4.01, 30.84], [4.44, 5.4, 30.76], [6.96, 8.07, 30.85], [2.04, 2.68, 30.98], [9.33, 5.38, 30.81], [8.57, 2.67, 29.66], [3.15, 5.38, 29.43], [9.21, 5.48, 27.84], [1.98, 2.7, 28.28], [5.51, 4.02, 28.08], [5.62, 6.69, 28.12], [9.23, 2.66, 27.82], [1.87, 5.34, 28.14], [6.77, 5.32, 28.26], [4.49, 8.1, 28.17], [7.38, 2.68, 27.61]], "largest_force_eV_per_A": 0.028}, "notes_on_the_results": {"warnings": ["Sr₃SiO₅'s bare levels, and so the dipole, are those of its partly filled plane, and may be far from a real surface's. So may the line-up, where the crystals hardly bond.", "SrCu₂O₂'s bare levels, and so the dipole, are those of its partly filled plane, and may be far from a real surface's. So may the line-up, where the crystals hardly bond."]}, "run_times": ["structure search with the learned potential PET-MAD and D3 (284 atoms): 1,138 s on 16 vCPUs (AMD EPYC).", "r²SCAN+rVV10 potentials and edges of a bulk crystal in our DFT code, 2 runs (10 to 36 atoms): 8 to 10 s each on 16 vCPUs (AMD EPYC, Intel Xeon).", "HSE06 band edges of a bulk crystal in our DFT code (36 atoms): 8 s on 60 vCPUs (AMD EPYC).", "HSE06 band edges of a bulk crystal in our DFT code (10 atoms): 11 s on 16 vCPUs (AMD EPYC).", "r²SCAN+rVV10 relaxation of a slab in our DFT code, 5 runs (140 to 284 atoms): 129 to 3,150 s each on 16 vCPUs (Intel Xeon).", "r²SCAN+rVV10 single point of a slab in our DFT code, 5 runs (140 to 284 atoms): 131 to 944 s each on 16 vCPUs (Intel Xeon)."]}